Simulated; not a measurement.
{"formula": "Sr5Cu4", "space_group": "P6_3/mcm", "property": "orbital make-up of the electronic states", "method": {"name": "r²SCAN, with Löwdin's projections of the states", "program": "our DFT code", "known_error": "In our tests on 61 crystals, our DFT code and VASP agreed within 0.05 eV on a centre and 1 point on a share nine times in ten, but another choice of orbitals often changes a share by 10 to 60% of itself, and typically moves a centre by 0.1 eV, or by 0.3 for an early metal's d and 0.7 for a metal's p."}, "notes": ["Our DFT code projects the states on free atoms' orbitals, made orthogonal by Löwdin's method, and our own script averages over energy, so counts and shares are approximate.", "A shell's centre is the mean energy of the middle 80% of its filled states, over all its element's atoms, and its marks are the means around their 10% and 90% points. Its count includes its share of the bonds, so a formally empty shell has one too.", "Energies are from the Fermi level, and states are counted down to −12 eV. A shell may have gaps between its marks, so its centre is a mean and needn't be a level. Weight in a distant band can pull a mark far out, and the centre too.", "Densities of states are of both spins, and are converged to about 5%, except beside narrow peaks and in dips. Those at the Fermi level are averaged over about 0.1 eV, so beside a steep edge they take in its tail.", "The rest of the states lies in shells that aren't named, such as most elements' outer s, or in no orbital, as between the atoms. Most metals' empty p shells aren't projected on, so their neighbours' counts and shares take in part of that weight.", "The empty d shell of Sr is projected on for the shares, and not for the counts.", "The d shell of Sr is wide enough to take in part of the neighbours' states, so its weight at the Fermi level can be too high."], "structure": {"cell": {"a": 9.271, "c": 7.473}, "sites": [["Sr", "4d", "1/3", "2/3", 0], ["Sr", "6g", 0.2576, 0, 0.25], ["Cu", "2b", 0, 0, 0], ["Cu", "6g", 0.602, 0, 0.25]], "relaxed_in": "r²SCAN", "starting_structure": "a guess, made by putting other elements into a known structure and scaling its cell"}, "values": {"filled_shells": {"Cu 3d": {"electrons_per_atom": 9.9, "centre_eV": -2.75, "lower_mark_eV": -3.1, "upper_mark_eV": -2.5}}, "states_at_the_fermi_level_per_eV_per_atom": 0.73, "mean_states_per_eV_per_atom_in_ranges_from_the_fermi_level": {"−1.5 to 0 eV": 0.43, "−0.3 to 0 eV": 0.57, "0 to 0.3 eV": 0.81, "0 to 1.5 eV": 0.89}, "shares_at_the_fermi_level_percent": {"Sr 4d": 60, "Cu 3d": 3, "the rest": 37}, "states_at_the_fermi_level_per_eV_per_atom_of_its_element": {"Sr 4d": 0.8, "Cu 3d": 0.043}}, "ground_state": {"method": "r²SCAN", "program": "our DFT code", "energy_above_hull_meV_per_atom": 207, "magnetic_order": "none"}, "notes_on_the_results": {"notes": ["Within 1.5 eV of the Fermi level the density of states, per eV and atom and averaged over about 0.1 eV, is highest (1.23) at +0.55 eV. It stays above half of that from −0.13 to +1.33 eV. Within 1.5 eV of the Fermi level it is lowest (0.12) at the lower end of that range."]}, "run_times": {"this_property": ["Our DFT code, r²SCAN single point with density of states, 2 runs (18 atoms, 5×5×5 k-mesh, 576-point k-mesh for the density of states): 31 to 62 s each on 16 vCPUs.", "Of these, the runs added for the analysis of the shells (methods run: r²SCAN) used 8.3 vCPU-minutes.", "Of these, the runs added for the analysis of the Fermi level (methods run: r²SCAN) used 17 vCPU-minutes.", "A calculation may also rest on runs that weren't added for it."]}}